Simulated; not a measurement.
{"material": "I4₁/amd ZrSiO₄(110) on I-42d SiO₂(101)", "family": "junctions of semiconductors and insulators", "design": {"substrate": "SiO2 I-42d", "film": "ZrSiO4", "fit": 1}, "method": "One abrupt interface between two stoichiometric slabs in vacuum, at 0 K, with the film strained to the substrate. Indices are on the axes of each space group's standard setting. Each crystal was relaxed beforehand in r²SCAN+rVV10 in VASP. The learned potential PET-MAD ranked its faces and endings, and with D3 chose the arrangement, and but for magnetic metals and some other magnets set the film's thinning and inner displacements and each slab's far face, which DFT holds as they are. r²SCAN+rVV10 in our DFT code (PAW, 480 eV, dipole correction) relaxed up to 6 Å on each side of the interface, and the same atoms of each slab alone, for up to three pairs of endings. The values are those of the pair whose joined cell has the lowest energy in that DFT, once their unlike far faces are allowed for. The joined cells have the same atoms, and what one far face costs more than another is taken from single points of the same method, on slabs as wide as one repeat of the ending, which have those far faces, as the potential relaxed them, under the same top. Band edges are those of the unstrained bulk crystals in HSE06, plus any spin–orbit shift, lined up by the atoms' potentials in each slab's middle, and followed to the interface along any field there. The spin–orbit shifts of ZrSiO₄ are from r²SCAN in VASP.", "check_against_measurements": {"summary": "The valence offsets were compared with published measurements on 103 pairs, whatever face was measured, and the conduction offsets on 40, many of them derived from measured gaps. They were 0.91 and 0.93 eV off (root mean square). Half of the valence offsets were within 0.38 eV, but 19 missed by over 1 eV, and the worst by 3.9 eV. Sorted afterwards, those with a face that is said to be made neutral by a partly filled plane, or with a warning of a field, did no better than predicting no change, and those with a gap of over 6 eV were about 1.2 eV off. The work and the dipole are unchecked. About a fifth of the library was added after this comparison: most of its magnets, ordered alloys and semimetals, every crystal of over 24 atoms, and those with Pr, Nd or a noble gas.", "properties": {"valence offset": {"bar": "missed, with a mean error in a change of 0.92 eV, against a bar of 0.35 and 1.76 for predicting no change", "least_change_taken_as_resolved": "0.95 eV"}, "conduction offset": {"bar": "missed, with a mean error in a change of 0.70 eV, against a bar of 0.35 and 1.42 for predicting no change", "least_change_taken_as_resolved": "0.95 eV"}}}, "known_limit": "Our DFT code often warns that a k-mesh, which is shifted off Γ, lacks the crystal's symmetry. For 107 bulk crystals with that warning, the HSE06 gaps were within 0.1 eV of VASP's. Its effect on the slabs is untested.", "warnings": ["Nothing tests how far the two crystals would react in time, or whether this interface could be grown. Other faces, endings or oxygen contents can give very different values."], "caution": "Some of these results are doubtful; see the notes after them.", "substrate": {"formula": "SiO2", "space_group": "I-42d", "lattice_lengths_A": [4.886, 4.886, 7.298], "face": "(101)", "cells_in_the_ending": 2, "outer_planes_before_relaxing": "O, Si₂O₂ at 1.6 Å, O₂ at 2.0 Å, Si₂O₂ at 2.5 Å", "on_the_relaxed_bare_face": "each element's outermost atom lies at a depth of 0.0 Å for O and 1.1 Å for Si", "hse06_gap_eV": 7.83, "r2scan_rvv10_gap_without_spin_orbit_coupling_eV": 6.53, "spin_orbit_coupling_included": false, "bare_ionisation_energy_eV": null, "bare_electron_affinity_eV": null}, "film": {"formula": "ZrSiO4", "space_group": "I4_1/amd", "lattice_lengths_A": [6.605, 6.605, 5.99], "face": "(110)", "cells_in_the_ending": 1, "outer_planes_before_relaxing": "O₂, ZrSi at 0.9 Å, O₂ at 1.7 Å, O₂ at 2.3 Å", "on_the_relaxed_bare_face": "each element's outermost atom lies at a depth of 0.0 Å for O, 0.8 Å for Si and 1.1 Å for Zr", "note": "The lattice lengths are the unstrained crystal's, and the bare levels the strained film's.", "hse06_gap_eV": 6.49, "r2scan_rvv10_gap_without_spin_orbit_coupling_eV": 5.27, "spin_orbit_coupling_included": true, "bare_ionisation_energy_eV": 9.38, "bare_electron_affinity_eV": 2.9}, "fit": "3 cells of ZrSiO₄(110) on 4 of SiO₂(101), with [1-10] along [010], in 85.8 Å² and 264 atoms; the film is strained by +4.6% and −2.2% in the plane and −1.8% along its normal", "values": {"valence_offset_eV": 0.74, "conduction_offset_eV": -0.6, "work_of_separation_J_per_m2": null, "shortest_distance_across_A": 1.65, "interface_dipole_eV": null, "alignment": "straddling (type I), with the lower conduction edge in ZrSiO₄ and the higher valence edge in ZrSiO₄"}, "standard_errors": {}, "definitions": {"valence_offset_eV": "The film's valence edge less the substrate's.", "conduction_offset_eV": "The film's conduction edge less the substrate's.", "work_of_separation_J_per_m2": "The energy to part the interface into two relaxed slabs, with the film still strained.", "shortest_distance_across_A": "The shortest distance between an atom of the substrate and one of the film.", "interface_dipole_eV": "How far joining raises the film's levels against the substrate's, from where a common vacuum level puts them."}, "search": ["SiO₂(101) is made neutral by a partly filled outer plane, and ends, before relaxing and in 2 cells of its face, in O, Si₂O₂ at 1.6 Å, O₂ at 2.0 Å, Si₂O₂ at 2.5 Å", "ZrSiO₄ ends, before relaxing and in one cell of its face, in O₂, ZrSi at 0.9 Å, O₂ at 1.7 Å, O₂ at 2.3 Å"], "other_endings": null, "bonding": "shortest distance across 1.65 Å (Si–O, the film's atom first); contacts within 1.17 times their covalent radii and 0.7 Å of both atoms' shortest: Si–O 1.2 per nm² at 1.65 Å, O–Si 2.3 per nm² at 1.66–1.68 Å, Zr–O 1.2 per nm² at 2.01 Å", "structure": {"cell_A": [[-9.771, 0.0, 0.0], [-4.886, -8.782, 0.0], [0.0, 0.0, 51.84]], "symbols": "O Si Si O O O O O O Si Si O O Si Si O O O O O O Si Si O O Si Si O O O O O O Si Si O O Si Si O O O O O O Si Si O O Si Si O O O O O O Si Si O O Si Si O O O O O O Si Si O O Si Si O O O O O O Si Si O O Si Si O O O O O O Si Si O O Si Si O O O O O O Si Si O O Si Si O O O O O O Si Si O O O Zr Si O O O O Zr Si O O O O Zr Si O O O O Zr Si O O O O Zr Si O O O O Zr Si O O O O Zr Si O O O O Zr Si O O O O Zr Si O O O O Zr Si O O O O Zr Si O O O O Zr Si O O O O Zr Si O O O O Zr Si O O O O Zr Si O O O O Zr Si O O O O Zr Si O O O O Zr Si O O O O Zr Si O O O O Zr Si O O O O Zr Si O O O O Zr Si O O O O Zr Si O O O O Zr Si O O", "substrate_atoms": 120, "positions_from_the_learned_potential_A": [[-6.8, -6.27, 6.54], [-10.04, -2.19, 8.59], [-7.37, -6.56, 7.93], [-6.22, -3.24, 8.14], [-8.61, -7.64, 8.1], [-8.03, -5.21, 8.71], [-5.52, -0.69, 8.62], [-8.59, -2.63, 8.96], [-6.24, -7.03, 9.07], [-7.44, -3.81, 9.1], [-4.94, -7.94, 9.08], [-6.82, -3.65, 10.58], [-9.27, -8.12, 10.59], [-9.77, -8.15, 12.13], [-7.33, -3.76, 12.13], [-6.11, -0.42, 12.2], [-8.55, -4.81, 12.2], [-7.86, -2.32, 12.64], [-5.41, -6.72, 12.64], [-8.55, -8.62, 13.07], [-6.11, -4.23, 13.07], [-7.33, -0.89, 13.14], [-4.89, -5.28, 13.14], [-6.8, -0.97, 14.67], [-9.24, -5.36, 14.67], [-9.77, -5.44, 16.19], [-7.33, -1.04, 16.19], [-6.11, -6.49, 16.26], [-8.55, -2.1, 16.26], [-7.86, -8.39, 16.7], [-5.41, -4.0, 16.7], [-8.55, -5.9, 17.13], [-6.11, -1.51, 17.13], [-7.33, -6.95, 17.2], [-4.89, -2.56, 17.2], [-6.8, -7.03, 18.73], [-9.24, -2.64, 18.73], [-9.77, -2.72, 20.25], [-7.33, -7.11, 20.25], [-6.11, -3.77, 20.32], [-8.55, -8.16, 20.32], [-7.86, -5.67, 20.76], [-5.41, -1.28, 20.76], [-8.55, -3.19, 21.19], [-6.1, -7.58, 21.21], [-7.33, -4.23, 21.25], [-4.88, -8.64, 21.24], [-6.7, -4.26, 22.73], [-9.36, -8.74, 22.87], [-9.15, -8.51, 24.46], [-7.21, -4.12, 24.25], [-5.23, -0.7, 25.36], [-8.78, -4.48, 24.29], [-6.96, -2.61, 24.75], [-4.83, -7.16, 24.42], [-7.65, -0.04, 24.79], [-6.41, -5.21, 25.14], [-6.77, -1.19, 25.46], [-4.91, -5.78, 25.24], [-8.89, -5.14, 26.8], [-11.68, -6.27, 6.54], [-5.15, -2.19, 8.59], [-12.25, -6.56, 7.93], [-11.11, -3.24, 8.14], [-13.49, -7.64, 8.1], [-3.14, -5.21, 8.71], [-0.63, -0.69, 8.62], [-3.71, -2.63, 8.96], [-11.12, -7.03, 9.07], [-2.56, -3.81, 9.1], [-9.82, -7.94, 9.08], [-11.7, -3.65, 10.58], [-14.15, -8.12, 10.59], [-4.89, -8.15, 12.13], [-2.44, -3.76, 12.13], [-1.22, -0.42, 12.2], [-3.66, -4.81, 12.2], [-2.97, -2.32, 12.64], [-10.3, -6.72, 12.64], [-13.44, -8.62, 13.07], [-10.99, -4.23, 13.07], [-2.44, -0.89, 13.14], [-9.77, -5.28, 13.14], [-1.92, -0.97, 14.67], [-4.36, -5.36, 14.67], [-4.89, -5.44, 16.19], [-2.44, -1.04, 16.19], [-10.99, -6.49, 16.26], [-3.66, -2.1, 16.26], [-12.74, -8.39, 16.7], [-10.3, -4.0, 16.7], [-3.66, -5.9, 17.13], [-1.22, -1.51, 17.13], [-12.21, -6.95, 17.2], [-9.77, -2.56, 17.2], [-11.69, -7.03, 18.73], [-4.36, -2.64, 18.73], [-4.89, -2.72, 20.25], [-12.21, -7.11, 20.25], [-10.99, -3.77, 20.32], [-13.44, -8.16, 20.32], [-12.74, -5.67, 20.76], [-10.3, -1.28, 20.76], [-3.66, -3.18, 21.19], [-10.99, -7.57, 21.19], [-2.45, -4.23, 21.28], [-9.77, -8.63, 21.3], [-11.76, -4.22, 22.83], [-9.14, -0.12, 22.68], [-14.04, -8.64, 24.24], [-2.36, -4.17, 24.41], [-10.04, -0.96, 25.0], [-3.87, -4.73, 24.6], [-2.27, -2.67, 25.01], [-9.38, -6.98, 24.85], [-2.74, -0.11, 24.83], [-11.1, -5.09, 25.21], [-1.78, -1.22, 25.47], [-9.53, -5.46, 25.36], [-4.62, -6.15, 26.8], [-13.77, -8.31, 45.3], [-10.1, -8.65, 45.3], [-9.49, -7.02, 44.23], [-4.61, -1.16, 44.51], [-5.62, -7.97, 43.57], [-3.6, -0.21, 43.57], [-1.26, -1.58, 42.89], [-7.96, -6.6, 42.89], [-7.05, -8.48, 42.07], [-11.93, -8.48, 42.04], [-3.03, -1.57, 41.19], [-6.18, -6.61, 41.19], [-8.62, -8.07, 40.63], [-0.59, -0.11, 40.63], [-4.61, -1.16, 39.77], [-9.49, -7.02, 39.77], [-10.38, -8.07, 38.91], [-8.61, -0.11, 38.91], [-6.16, -7.43, 38.33], [-3.05, -0.75, 38.33], [-11.93, -8.48, 37.47], [-7.05, -8.48, 37.47], [-7.93, -7.43, 36.61], [-1.28, -0.75, 36.61], [-13.5, -8.07, 36.04], [-5.49, -0.11, 36.03], [-9.49, -1.16, 35.18], [-4.61, -1.16, 35.18], [-5.49, -8.07, 34.32], [-3.72, -0.11, 34.32], [-1.28, -1.57, 33.74], [-7.93, -6.6, 33.74], [-7.05, -8.48, 32.88], [-11.93, -8.48, 32.88], [-3.04, -1.58, 32.02], [-6.2, -6.63, 32.03], [-8.57, -8.07, 31.41], [-0.52, -0.11, 31.56], [-4.57, -1.18, 30.6], [-9.4, -6.94, 30.59], [-10.28, -7.96, 29.67], [-8.47, -0.17, 29.8], [-5.87, -7.94, 29.12], [-3.11, -0.82, 29.11], [-2.17, -2.97, 28.6], [-7.02, -8.62, 28.23], [-7.6, -7.39, 27.4], [-1.74, -1.14, 27.14], [-8.88, -5.38, 45.3], [-5.21, -5.72, 45.3], [-4.61, -4.09, 44.23], [-4.61, -7.02, 44.51], [-10.5, -5.04, 43.57], [-3.6, -6.07, 43.57], [-11.03, -7.43, 42.89], [-3.07, -3.67, 42.89], [-11.94, -5.55, 42.07], [-7.05, -5.55, 42.04], [-12.81, -7.42, 41.19], [-11.06, -3.68, 41.19], [-3.74, -5.15, 40.63], [-10.36, -5.96, 40.63], [-4.61, -7.02, 39.77], [-4.61, -4.09, 39.77], [-5.49, -5.14, 38.91], [-8.61, -5.97, 38.91], [-11.05, -4.5, 38.33], [-12.82, -6.6, 38.33], [-7.05, -5.55, 37.47], [-11.93, -5.55, 37.47], [-3.05, -4.5, 36.61], [-11.05, -6.6, 36.61], [-8.61, -5.14, 36.04], [-5.49, -5.97, 36.03], [-9.49, -7.02, 35.18], [-4.61, -7.02, 35.18], [-10.38, -5.14, 34.32], [-3.72, -5.97, 34.32], [-11.05, -7.43, 33.74], [-3.05, -3.68, 33.74], [-11.93, -5.55, 32.88], [-7.05, -5.55, 32.88], [-12.78, -7.42, 32.0], [-11.07, -3.68, 32.02], [-3.82, -5.17, 31.47], [-10.3, -5.95, 31.48], [-4.69, -7.05, 30.57], [-4.75, -4.19, 30.59], [-5.63, -5.23, 29.72], [-8.51, -5.9, 29.72], [-10.91, -4.45, 29.26], [-13.04, -6.57, 29.06], [-11.88, -8.36, 28.56], [-12.94, -5.94, 27.54], [-2.88, -4.37, 27.36], [-11.89, -7.09, 27.02], [-4.0, -2.46, 45.3], [-10.1, -2.8, 45.3], [-9.49, -1.16, 44.23], [-9.49, -4.09, 44.51], [-5.62, -2.11, 43.57], [-8.49, -3.14, 43.57], [-6.14, -4.51, 42.89], [-7.96, -0.75, 42.89], [-7.05, -2.63, 42.07], [-2.16, -2.63, 42.04], [-7.92, -4.5, 41.19], [-6.18, -0.76, 41.19], [-8.62, -2.22, 40.63], [-5.48, -3.03, 40.63], [-9.49, -4.09, 39.77], [-9.49, -1.16, 39.77], [-10.38, -2.21, 38.91], [-3.72, -3.04, 38.91], [-6.16, -1.57, 38.33], [-7.93, -3.68, 38.33], [-2.16, -2.62, 37.47], [-7.05, -2.63, 37.47], [-7.93, -1.57, 36.61], [-6.17, -3.68, 36.61], [-3.72, -2.21, 36.04], [-10.38, -3.04, 36.03], [-4.61, -4.09, 35.18], [-9.49, -4.09, 35.18], [-5.49, -2.21, 34.32], [-8.61, -3.04, 34.32], [-6.16, -4.5, 33.74], [-7.93, -0.75, 33.74], [-7.05, -2.62, 32.88], [-2.16, -2.63, 32.88], [-7.9, -4.49, 32.02], [-6.15, -0.73, 32.01], [-8.61, -2.22, 31.48], [-5.55, -3.04, 31.43], [-9.48, -4.03, 30.55], [-9.47, -1.14, 30.64], [-10.38, -2.09, 29.73], [-3.82, -3.12, 29.76], [-6.08, -1.55, 29.12], [-8.06, -3.42, 28.96], [-7.35, -5.44, 28.02], [-6.89, -2.6, 28.18], [-7.27, -1.33, 27.06], [-6.19, -3.79, 27.4]], "relaxed_positions_A": [[-6.8, -6.27, 6.54], [-10.04, -2.19, 8.59], [-7.37, -6.56, 7.93], [-6.22, -3.24, 8.14], [-8.61, -7.64, 8.1], [-8.03, -5.21, 8.71], [-5.52, -0.69, 8.62], [-8.59, -2.63, 8.96], [-6.24, -7.03, 9.07], [-7.44, -3.81, 9.1], [-4.94, -7.94, 9.08], [-6.82, -3.65, 10.58], [-9.27, -8.12, 10.59], [-9.77, -8.15, 12.13], [-7.33, -3.76, 12.13], [-6.11, -0.42, 12.2], [-8.55, -4.81, 12.2], [-7.86, -2.32, 12.64], [-5.41, -6.72, 12.64], [-8.55, -8.62, 13.07], [-6.11, -4.23, 13.07], [-7.33, -0.89, 13.14], [-4.89, -5.28, 13.14], [-6.8, -0.97, 14.67], [-9.24, -5.36, 14.67], [-9.77, -5.44, 16.19], [-7.33, -1.04, 16.19], [-6.11, -6.49, 16.26], [-8.55, -2.1, 16.26], [-7.86, -8.39, 16.7], [-5.41, -4.0, 16.7], [-8.55, -5.9, 17.13], [-6.11, -1.51, 17.13], [-7.33, -6.95, 17.2], [-4.89, -2.56, 17.2], [-6.8, -7.03, 18.73], [-9.24, -2.64, 18.73], [-9.77, -2.72, 20.25], [-7.33, -7.11, 20.25], [-6.11, -3.77, 20.32], [-8.55, -8.16, 20.32], [-7.86, -5.67, 20.76], [-5.41, -1.28, 20.76], [-8.55, -3.18, 21.19], [-6.1, -7.58, 21.21], [-7.32, -4.23, 21.25], [-4.88, -8.64, 21.24], [-6.7, -4.27, 22.73], [-9.35, -8.73, 22.86], [-9.14, -8.51, 24.46], [-7.21, -4.12, 24.25], [-5.22, -0.71, 25.36], [-8.77, -4.48, 24.3], [-6.95, -2.61, 24.74], [-4.81, -7.14, 24.42], [-7.63, -0.03, 24.77], [-6.41, -5.22, 25.13], [-6.76, -1.2, 25.45], [-4.9, -5.77, 25.24], [-8.89, -5.14, 26.81], [-11.68, -6.27, 6.54], [-5.15, -2.19, 8.59], [-12.25, -6.56, 7.93], [-11.11, -3.24, 8.14], [-13.49, -7.64, 8.1], [-3.14, -5.21, 8.71], [-0.63, -0.69, 8.62], [-3.71, -2.63, 8.96], [-11.12, -7.03, 9.07], [-2.56, -3.81, 9.1], [-9.82, -7.94, 9.08], [-11.7, -3.65, 10.58], [-14.15, -8.12, 10.59], [-4.89, -8.15, 12.13], [-2.44, -3.76, 12.13], [-1.22, -0.42, 12.2], [-3.66, -4.81, 12.2], [-2.97, -2.32, 12.64], [-10.3, -6.72, 12.64], [-13.44, -8.62, 13.07], [-10.99, -4.23, 13.07], [-2.44, -0.89, 13.14], [-9.77, -5.28, 13.14], [-1.92, -0.97, 14.67], [-4.36, -5.36, 14.67], [-4.89, -5.44, 16.19], [-2.44, -1.04, 16.19], [-10.99, -6.49, 16.26], [-3.66, -2.1, 16.26], [-12.74, -8.39, 16.7], [-10.3, -4.0, 16.7], [-3.66, -5.9, 17.13], [-1.22, -1.51, 17.13], [-12.21, -6.95, 17.2], [-9.77, -2.56, 17.2], [-11.69, -7.03, 18.73], [-4.36, -2.64, 18.73], [-4.89, -2.72, 20.25], [-12.21, -7.11, 20.25], [-10.99, -3.77, 20.32], [-13.44, -8.16, 20.32], [-12.74, -5.67, 20.76], [-10.3, -1.28, 20.76], [-3.66, -3.17, 21.19], [-10.99, -7.57, 21.19], [-2.45, -4.23, 21.28], [-9.77, -8.63, 21.3], [-11.76, -4.22, 22.83], [-9.15, -0.12, 22.68], [-14.02, -8.63, 24.24], [-2.35, -4.17, 24.41], [-10.02, -0.94, 25.02], [-3.86, -4.7, 24.62], [-2.24, -2.67, 25.01], [-9.37, -6.99, 24.86], [-2.73, -0.13, 24.82], [-11.09, -5.11, 25.21], [-1.76, -1.22, 25.47], [-9.53, -5.46, 25.37], [-4.62, -6.15, 26.8], [-13.77, -8.31, 45.3], [-10.1, -8.65, 45.3], [-9.5, -7.01, 44.23], [-4.61, -1.16, 44.51], [-5.62, -7.97, 43.57], [-3.61, -0.21, 43.57], [-1.26, -1.58, 42.89], [-7.96, -6.6, 42.89], [-7.05, -8.48, 42.07], [-11.94, -8.48, 42.04], [-3.04, -1.57, 41.19], [-6.18, -6.61, 41.19], [-8.63, -8.07, 40.63], [-0.59, -0.1, 40.63], [-4.61, -1.16, 39.77], [-9.5, -7.02, 39.77], [-10.38, -8.07, 38.91], [-8.61, -0.11, 38.91], [-6.17, -7.43, 38.33], [-3.05, -0.75, 38.33], [-11.94, -8.48, 37.47], [-7.05, -8.48, 37.47], [-7.94, -7.43, 36.61], [-1.28, -0.75, 36.61], [-13.5, -8.07, 36.04], [-5.49, -0.11, 36.03], [-9.49, -1.16, 35.18], [-4.61, -1.16, 35.18], [-5.5, -8.07, 34.32], [-3.72, -0.11, 34.32], [-1.28, -1.57, 33.74], [-7.94, -6.6, 33.74], [-7.05, -8.48, 32.88], [-11.94, -8.48, 32.88], [-3.04, -1.58, 32.01], [-6.21, -6.63, 32.02], [-8.57, -8.07, 31.41], [-0.52, -0.1, 31.55], [-4.58, -1.18, 30.6], [-9.4, -6.94, 30.6], [-10.28, -7.96, 29.67], [-8.47, -0.17, 29.79], [-5.88, -7.92, 29.11], [-3.12, -0.81, 29.1], [-2.17, -2.97, 28.6], [-7.03, -8.61, 28.23], [-7.63, -7.39, 27.39], [-1.74, -1.13, 27.14], [-8.89, -5.38, 45.3], [-5.21, -5.72, 45.3], [-4.61, -4.09, 44.23], [-4.61, -7.02, 44.51], [-10.51, -5.04, 43.57], [-3.61, -6.06, 43.57], [-11.03, -7.43, 42.89], [-3.07, -3.67, 42.89], [-11.94, -5.55, 42.07], [-7.05, -5.55, 42.04], [-12.81, -7.42, 41.19], [-11.07, -3.68, 41.19], [-3.74, -5.15, 40.63], [-10.36, -5.96, 40.63], [-4.61, -7.02, 39.77], [-4.61, -4.09, 39.77], [-5.5, -5.14, 38.91], [-8.61, -5.96, 38.91], [-11.05, -4.5, 38.33], [-12.82, -6.6, 38.33], [-7.05, -5.55, 37.47], [-11.94, -5.55, 37.47], [-3.05, -4.5, 36.61], [-11.06, -6.6, 36.61], [-8.61, -5.14, 36.04], [-5.49, -5.96, 36.03], [-9.49, -7.02, 35.18], [-4.61, -7.02, 35.18], [-10.38, -5.14, 34.32], [-3.72, -5.96, 34.32], [-11.05, -7.43, 33.74], [-3.05, -3.68, 33.74], [-11.94, -5.55, 32.88], [-7.05, -5.55, 32.88], [-12.79, -7.42, 31.99], [-11.07, -3.67, 32.01], [-3.82, -5.17, 31.46], [-10.3, -5.95, 31.48], [-4.69, -7.05, 30.58], [-4.75, -4.18, 30.59], [-5.63, -5.23, 29.72], [-8.51, -5.9, 29.73], [-10.91, -4.46, 29.26], [-13.03, -6.57, 29.06], [-11.88, -8.36, 28.56], [-12.93, -5.93, 27.54], [-2.88, -4.37, 27.36], [-11.88, -7.09, 27.02], [-4.0, -2.45, 45.3], [-10.1, -2.79, 45.3], [-9.5, -1.16, 44.23], [-9.5, -4.09, 44.51], [-5.62, -2.11, 43.57], [-8.49, -3.14, 43.57], [-6.15, -4.5, 42.89], [-7.96, -0.74, 42.89], [-7.05, -2.62, 42.07], [-2.17, -2.62, 42.04], [-7.92, -4.5, 41.19], [-6.18, -0.75, 41.19], [-8.63, -2.22, 40.63], [-5.48, -3.03, 40.63], [-9.49, -4.09, 39.77], [-9.5, -1.16, 39.77], [-10.38, -2.21, 38.91], [-3.72, -3.04, 38.91], [-6.17, -1.57, 38.33], [-7.94, -3.68, 38.33], [-2.17, -2.62, 37.47], [-7.05, -2.62, 37.47], [-7.94, -1.57, 36.61], [-6.17, -3.68, 36.61], [-3.73, -2.21, 36.04], [-10.38, -3.04, 36.03], [-4.61, -4.09, 35.18], [-9.5, -4.09, 35.18], [-5.5, -2.21, 34.32], [-8.61, -3.04, 34.32], [-6.17, -4.5, 33.74], [-7.94, -0.75, 33.74], [-7.05, -2.62, 32.88], [-2.17, -2.62, 32.88], [-7.91, -4.49, 32.02], [-6.16, -0.73, 32.0], [-8.61, -2.22, 31.48], [-5.55, -3.04, 31.42], [-9.48, -4.03, 30.56], [-9.47, -1.14, 30.64], [-10.38, -2.09, 29.73], [-3.82, -3.12, 29.76], [-6.08, -1.55, 29.11], [-8.06, -3.41, 28.96], [-7.34, -5.45, 28.04], [-6.89, -2.61, 28.17], [-7.28, -1.34, 27.04], [-6.19, -3.8, 27.4]], "largest_force_eV_per_A": 0.06}, "notes_on_the_results": {"warnings": ["Alone, the slab of SiO₂ has states deep in its gap, as a face that isn't fully reconstructed does. Its bare levels, the dipole and the work may therefore be far from a real surface's, and so may the line-up where the crystals hardly bond.", "The joined cell has rearranged, moving an atom of O in SiO₂ by 1.4 Å and an atom of Si in ZrSiO₄ by 1.3 Å, and another search could end elsewhere.", "Alone, the slab of SiO₂ has rearranged, moving an atom of Si by 2.4 Å. Its bare levels are that slab's, and the work is measured against it.", "The comparison with measurements ranked the pairs of endings by their works of separation less the learned potential's costs of cutting their faces, and wasn't repeated with this ranking."], "why_null": "Values of bare_ionisation_energy_eV, bare_electron_affinity_eV, work_of_separation_J_per_m2, interface_dipole_eV and other_endings that aren't known to be sound are left out."}, "run_times": ["structure search with the learned potential PET-MAD and D3 (264 atoms): 1,274 s on 16 vCPUs (AMD EPYC).", "r²SCAN+rVV10 potentials and edges of a bulk crystal in our DFT code, 2 runs (6 to 12 atoms): 5 to 6 s each on 16 vCPUs (AMD EPYC).", "HSE06 band edges of a bulk crystal in our DFT code, 2 runs (6 to 12 atoms): 8 to 9 s each on 16 vCPUs (AMD EPYC).", "r²SCAN+rVV10 relaxation of a slab in our DFT code, 5 runs (120 to 264 atoms): 72 to 358 s each on 16 vCPUs (AMD EPYC, Intel Xeon).", "r²SCAN+rVV10 single point of a slab in our DFT code, 2 runs (264 atoms): 228 to 298 s each on 60 vCPUs (AMD EPYC).", "r²SCAN+rVV10 single point of a slab in our DFT code, 3 runs (120 to 144 atoms): 81 to 141 s each on 16 vCPUs (AMD EPYC).", "r²SCAN+rVV10 single points of two or three slabs that differ in their far faces, for the ranking, in our DFT code (60 to 72 atoms): 108 s on 16 vCPUs (Intel Xeon).", "HSE06 band edges of SiO₂, at listed points and over the zone, in our DFT code (6 atoms): 9 s on 16 vCPUs (AMD EPYC).", "HSE06 band edges of ZrSiO₄, at listed points and over the zone, in our DFT code (12 atoms): 19 s on 16 vCPUs (AMD EPYC)."]}